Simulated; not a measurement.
{"reaction": "TaH3Cp2 + CH3C(O)OH → TaH2(CH3C(O)O)Cp2 + H2", "what": "Protolysis in the gas: the CH3C(O)O of CH3C(O)OH takes the place of H on Ta, and that leaves with its H.", "abbreviations": {"Cp": "cyclopentadienyl, C5H5", "CH3C(O)O": "acetate"}, "about": "One reaction of two uncharged molecules in the gas. The first is a precursor for atomic layer or chemical vapour deposition, a fragment of one or the product of its earlier exchanges, and the other a co-reactant, etchant, by-product or radical that it may meet. Such reactions run where doses overlap, and are only analogues of those on a surface. The reaction was listed by rule, so the same pair may react faster in another way, and its molecules may never have been made. Each is taken as a monomer, though some, such as BH3 and many of Al's, dimerise. Formulas show which atoms are joined, and no multiple bonds.", "method": {"program": "PySCF 2.15.1, in Gaussian basis sets with density fitting. Elements beyond Kr have scalar-relativistic core potentials, and lighter ones no relativity.", "search": "The learned potential OrbMol-v2 searched each molecule's shapes, conformers and spins. It sought the path from random guesses with the bonds half made, and by drawing the free molecules together, and followed each saddle down on both sides. Isomers of one complex are taken to interconvert freely.", "structures": "The lowest few forms of each molecule and the lowest path's saddles were relaxed in ωB97X-D3(BJ), in def2-TZVP with def2-SVP on C and H. So were that path's intermediates, and the reactants' complex and the deepest one where the potential binds them by over 34 kJ/mol, in one whole spin. That functional also gave the harmonic vibrations (by finite differences), the dipoles, the Mayer bond orders and the Hirshfeld charges, whose free atoms are spherical, spin-restricted Hartree–Fock ones.", "energies": "Single points on those structures in def2-TZVPD, with no counterpoise correction. ωB97M-V is the main method, and each molecule has the spin that is lowest in it. Open shells are unrestricted, and so is a singlet saddle, pair's complex or molecule with a partly filled d shell, where ωB97X-D3(BJ) finds that lower. Those states were tested for stability only in that functional, from which the others start. The d⁰ molecules of Cr, Ru and Os were tested too, unless a doubt says otherwise, but are taken as open shells only where all four functionals prefer that by 8 kJ/mol or more, since exact exchange favours it. Other singlet molecules are restricted and untested. r²SCAN has no exact exchange, and usually puts barriers too low. Spin–orbit coupling is left out, but for the levels of free O, OH and halogen atoms, which are from separate first-order PBE0 runs in our DFT code.", "thermal_terms": "Ideal gases at 1 bar, of rigid rotors with unscaled harmonic vibrations, each in one conformer. The entropy of modes under about 100 cm⁻¹ is damped by Grimme's formula. All the methods share these terms.", "rates": "Transition-state theory from the free reactants over each saddle, with Eckart's tunnelling. That is in series with their meeting, as hard spheres 5 Å across, and with the products' parting, by detailed balance with such a meeting (or for a single product, with its falling apart at kT/h). They're forward rates, in the limit of high pressure, with any complex in a steady state. An error of 10 kJ/mol changes one eightfold at 300 °C. The shared entropies' error can be tenfold too, and isn't in the spread."}, "known_errors": ["Against measurements on small molecules, ωB97M-V missed three of our five marks. Its reaction enthalpies are off by 7 kJ/mol on average (8%) in 27 cases with no transition metal, which passed, and by 20 (24%) in 14 with one, which missed. Its 16 rates of abstraction are off threefold on average, which passed. Its 12 other rates are off twentyfold, and their changes between like cases by 106%, which missed. The worst are its only two of transition metals: Ti(NMe2)4 with NH3 is ten million times too slow, for no known reason, and Fe(CO)4 with H2, which changes spin, 20,000 times too fast. Its 20 activation energies are off by 7 kJ/mol (42%), which missed. In that order CCSD(T), which lacks that Ti case, is off by 6%, 16%, elevenfold, eightfold and 21%. Four more cases have no calculated rate. Nearly all the rates are of silanes and germanes, and none is of Mo, W, Ru, Rh or Ir, nor of an exchange between centres, a silylation, an addition to an oxo or a transfer of O.", "In 47 random cases with a rate, most of them small, a separate search from other random starts gave one over ten times higher in 1 (2%), by 300,000 times, and over ten times lower in 2.", "DFT refines only the potential's lowest saddle for a stage, unless that fails. "], "molecules": {"TaH3Cp2": {"spin": "singlet", "reacting_bonds": ["Ta–H 1.77 Å, order 0.92"], "charges_e": ["Ta +0.25"], "dipole_D": 2.84, "symmetry_number": 2}, "CH3C(O)OH": {"spin": "singlet", "reacting_bonds": ["H–O 0.97 Å, order 0.95"], "dipole_D": 1.77, "symmetry_number": 1}, "TaH2(CH3C(O)O)Cp2": {"spin": "singlet", "reacting_bonds": ["Ta–O 2.15 Å, order 0.63; summed over that group's 2 donor atoms, 0.76"], "charges_e": ["Ta +0.41"], "dipole_D": 2.87, "symmetry_number": 1}, "H2": {"spin": "singlet", "reacting_bonds": ["H–H 0.76 Å, order 1.00"], "dipole_D": 0.0, "symmetry_number": 2}}, "reaction_enthalpy_at_298_K_kJ_mol": {"ωB97M-V": -48.6, "PW6B95-D3(BJ)": -51.8, "PBE0-D3(BJ)": -36.2, "r²SCAN-D4": -52.4, "range": "16.2 kJ/mol, 34% of their mean size", "signs": "agree"}, "of_which_zero_point_kJ_mol": -17.5, "reaction_entropy_at_298_K_J_mol_K": -57.2, "ωB97M-V_reaction_free_energy_at_1_bar_kJ_mol": {"100 °C": -26.9, "200 °C": -21.1, "300 °C": -15.5, "400 °C": -10.1}, "paths": [{"whole_spin": "singlet", "tries": 208, "path": "The lowest found. A lower one may exist.", "stages": [{"saddle_between": "the reactants' complex and the products' complex, by descents on the potential, whose saddle is like this one", "imaginary_mode_cm-1": "551i", "enthalpy_over_the_free_reactants_at_298_K_kJ_mol": {"ωB97M-V": 85.0, "PW6B95-D3(BJ)": 79.4, "PBE0-D3(BJ)": 76.4, "r²SCAN-D4": 56.1, "range": "28.9 kJ/mol, 39% of their mean size", "signs": "agree"}, "of_which_zero_point_kJ_mol": -6.7, "entropy_at_298_K_J_mol_K": -169.6, "parting": ["Ta–H 1.86 Å, order 0.58", "H–O 1.17 Å, order 0.51"], "forming": ["Ta–O 2.18 Å, order 0.50; summed over that group's 2 donor atoms, 0.52", "H–H 1.05 Å, order 0.35"], "other_bonds_between_the_two": ["Ta–H 2.44 Å, order 0.20"], "charge_on_the_first_reactants_atoms_e": -0.02, "structure_Å": "Ta 0.00 0.00 0.00; C 1.60 1.38 1.22; H 2.58 1.00 1.48; C 1.26 2.10 0.05; H 1.93 2.36 -0.76; C -0.12 2.42 0.13; H -0.69 2.94 -0.64; C -0.63 1.92 1.35; H -1.65 2.02 1.71; C 0.43 1.24 2.02; H 0.37 0.76 2.99; C 1.57 -1.83 -0.43; H 1.17 -2.73 0.04; C 1.15 -1.29 -1.69; H 0.39 -1.71 -2.35; C 2.06 -0.25 -2.03; H 1.99 0.38 -2.92; C 3.07 -0.20 -1.04; H 3.88 0.53 -1.00; C 2.75 -1.14 -0.05; H 3.31 -1.32 0.88; H -0.93 -1.58 -0.31; H -1.63 0.01 0.57; H -0.20 -1.00 1.41; C -2.82 0.56 -3.46; H -3.73 1.03 -3.05; H -3.12 -0.21 -4.18; H -2.21 1.34 -3.94; C -2.07 -0.05 -2.31; O -1.15 0.61 -1.75; O -2.40 -1.22 -1.93; H -1.67 -1.44 -1.04"}], "lowest_complexes_found": [{"what": "the reactants' complex", "enthalpy_over_the_free_reactants_at_298_K_kJ_mol": {"ωB97M-V": -37.6, "PW6B95-D3(BJ)": -37.2, "PBE0-D3(BJ)": -39.2, "r²SCAN-D4": -38.4, "range": "2.0 kJ/mol, 5% of their mean size", "signs": "agree"}, "entropy_at_298_K_J_mol_K": -158.3, "parting": ["Ta–H 1.76 Å, order 0.82", "H–O 0.99 Å, order 0.88"], "forming": ["Ta–O 4.00 Å, order 0.00; summed over that group's 2 donor atoms, 0.02", "H–H 1.55 Å, order 0.10"], "charge_on_the_first_reactants_atoms_e": 0.05}]}], "rates": {"°C": [100, 200, 300, 400], "log10_rate_constant_cm3_per_molecule_and_s": {"ωB97M-V": [-27.2, -24.6, -22.9, -21.7], "PW6B95-D3(BJ)": [-26.4, -24.0, -22.4, -21.2], "PBE0-D3(BJ)": [-26.0, -23.7, -22.1, -21.0], "r²SCAN-D4": [-23.1, -21.4, -20.3, -19.4], "range": [4.1, 3.2, 2.6, 2.3]}, "ωB97M-V_log10_chance_per_collision": [-17.7, -15.1, -13.5, -12.3], "ωB97M-V_limited_at_300_°C_by": "a saddle", "ωB97M-V_tunnelling_factor_at_the_highest_saddle": [1.2, 1.1, 1.1, 1.1]}, "doubts": ["Some of these results are doubtful; see the notes after them."], "notes_on_the_results": {"doubts": ["On the potential the singlet saddle's descent towards the reactants stops in a strained form, about 90 kJ/mol over them. The way between the two wasn't sought, so the barrier may be higher."]}, "run_times": ["search over shapes, conformers and spins, with the learned potential OrbMol-v2, 3 runs (2 to 24 atoms): 12 to 188 s each on 4 vCPUs (AMD EPYC, Intel Xeon).", "ωB97X-D3(BJ) relaxations and vibrations, and single points in four functionals, in PySCF (24 atoms): 2,384 s on 8 vCPUs (AMD EPYC).", "ωB97X-D3(BJ) relaxations and vibrations, and single points in four functionals, in PySCF, 2 runs (2 to 8 atoms): 8 to 142 s each on 4 vCPUs (AMD EPYC).", "search over shapes, conformers and spins, with the learned potential OrbMol-v2 (30 atoms): 503 s on 16 vCPUs (AMD EPYC).", "ωB97X-D3(BJ) relaxations and vibrations, and single points in four functionals, in PySCF (30 atoms): 3,487 s on 16 vCPUs (AMD EPYC).", "search for a reaction's path, with the learned potential OrbMol-v2, 2 runs (32 atoms): 2,173 to 2,921 s each on 16 vCPUs (AMD EPYC).", "ωB97X-D3(BJ) saddle search and vibrations, and single points in four functionals, in PySCF (32 atoms): 5,833 s on 16 vCPUs (AMD EPYC).", "ωB97X-D3(BJ) relaxation of a complex, its vibrations, and single points in four functionals, in PySCF (32 atoms): 5,301 s on 16 vCPUs (AMD EPYC)."]}